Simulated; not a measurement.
{"property": "ideal tensile strength", "host": "Cu", "host_structure": "fcc", "load": "tension along [1 1 0]", "guest": "Se on 1 of 16 Cu sites", "cell": "Cu15Se", "series": ["The ideal strength of fcc Cu in tension along [1 1 0], with a guest on 1 of 16 Cu sites", "The ideal strength of fcc Cu in tension along [1 1 0], by its share of Se on Cu sites"], "definition": "The crystal is stretched along [1 1 0], which is z, with its atoms and the other five stresses relaxed. The x axis is along [0 0 1]. The guests form an ordered, neutral superlattice, whether or not so much would dissolve. Its planes of guests can set the peak, so a random solution's strength may be quite different. The ideal strength is the first peak of the true stress against the engineering strain, along a path that keeps the cell's periodicity and the symmetry that the load leaves. It is an upper bound for a crystal with no defects, and real ones usually fail far below it.", "method": "r²SCAN, PBEsol and RPBE each relaxed the crystal and followed its own path, in VASP 6.6.1 (a patched build), in a cell of 16 atoms with 729 k-points and Methfessel–Paxton smearing of 0.5 eV. All values are from plane waves to 600 eV and the PAW datasets Cu_GW and Se_GW. Stresses were corrected for the basis's Pulay stress. An optimiser of ours relaxed whatever the load's symmetry leaves free, until what was left should change the stress by about 1% or 0.02 GPa, though a point, even the peak, can be some 6% high where the crystal is about to give way. The highest point was then nudged, within that symmetry, and relaxed again more tightly. A fall of under 2% or 0.12 GPa isn't counted as a peak. The peak is the highest calculated point, so its strain can be off by half a step, and its stress can be about 2% low. The runs had no spin. With no load, the cell was also relaxed from a shake, which found nothing over 0.015 eV lower. The pure host's path, on its own usual k-mesh, was tested near its highest stress, and further back if it was unstable there. The test took the phonons by finite displacements (Phonopy), at the 32 wavevectors of a supercell of 32 atoms with 288 k-points, and long waves in every direction from the elastic constants under that stress. It misses instabilities at other wavevectors, and any that has healed by that strain. Wavevectors are in the conventional cell's reciprocal vectors. There is no spin–orbit coupling, zero-point motion or temperature.", "known_errors": "Values of this sort haven't been checked against measurements. In a sample of cases, a finer k-mesh with less smearing moved most peaks by under 1%, but several metals' by up to 7%. Where a curve pauses, the mesh can also decide whether that pause counts as the first peak, and so change the value severalfold. Single points in a second code, our DFT code, on the same structures gave most peak stresses within 2%, and all over 1 GPa within 6%. A metal's first slope is less certain than its peak. In tests of a metal with a guest, the finer mesh moved changes from the pure host of under 20% by up to 2 percentage points, so a smaller change means little.", "peak_stress_GPa": {"r2SCAN": 4.3, "PBEsol": 4.54, "RPBE": 3.62}, "agreement": "The methods span 0.92 GPa, or 22% of their mean size.", "strain_at_the_peak_percent": {"r2SCAN": 8.2, "PBEsol": 7.5, "RPBE": 8.1}, "how_the_path_ends": {"r2SCAN, PBEsol and RPBE": "The stress passes through a smooth peak."}, "earlier_instability": "Whether a distortion that the path forbids sets in earlier wasn't tested. In r²SCAN, in the pure host, no tested phonon or long wave is clearly unstable at a strain of 6.2%, where the stress is 98% of its highest.", "pure_host_peak_stress_on_the_same_k_points_GPa": {"r2SCAN": 5.43, "PBEsol": 5.67, "RPBE": 4.43}, "change_from_the_pure_host_percent": {"r2SCAN": -20.9, "PBEsol": -19.9, "RPBE": -18.2}, "agreement_on_the_change": "The methods agree on the sign. They span 2.7 percentage points, or 14% of their mean size.", "unstrained_crystal": {"space_group": "Im-3m (229)", "conventional_cell_to_which_the_indices_refer_as_a_mean_over_the_supercell": {"r2SCAN": {"a_ang": 3.624}, "PBEsol": {"a_ang": 3.608}, "RPBE": {"a_ang": 3.722}}, "volume_that_the_guest_adds_good_to_about_1_r2SCAN_ang3": 7.8, "structure_r2SCAN": {"cell_ang": [[3.624, 0.0, 5.125], [3.624, -5.125, 0.0], [3.624, 5.125, 0.0]], "atoms_ang": ["Cu 1.852 1.309 1.309", "Cu 3.624 2.562 2.562", "Cu 5.396 3.815 3.815", "Cu 1.852 -1.309 1.309", "Cu 3.624 0.000 2.506", "Cu 5.475 1.309 3.815", "Cu 3.624 2.506 0.000", "Cu 3.624 -2.562 2.562", "Cu 5.475 -1.309 3.815", "Cu 3.624 0.000 0.000", "Cu 5.396 1.309 1.309", "Cu 5.396 -3.815 3.815", "Cu 3.624 -2.506 0.000", "Cu 5.396 -1.309 1.309", "Cu 7.247 0.000 2.619", "Se 0.000 0.000 0.000"]}}, "path_r2SCAN": {"columns": ["strain_percent", "stress_GPa", "energy_meV_per_atom", "volume_change_percent", "strain_along_x_percent", "strain_along_y_percent", "the_Cu–Cu_bond_that_stretches_most_ang"], "rows": ["0.0 | -0.03 | 0.0 | 0.0 | 0.0 | 0.0 | 2.619", "1.0 | 1.13 | 0.5 | 0.2 | -0.9 | 0.1 | 2.65", "2.5 | 2.49 | 2.5 | 0.6 | -2.1 | 0.3 | 2.695", "5.0 | 3.8 | 8.3 | 1.1 | -4.5 | 0.8 | 2.769", "6.2 | 4.17 | 11.8 | 1.3 | -5.7 | 1.1 | 2.806", "7.5 | 4.28 | 15.5 | 1.4 | -7.0 | 1.4 | 2.843", "8.2 | 4.3 | 17.5 | 1.4 | -7.7 | 1.6 | 2.862", "8.8 | 4.29 | 19.2 | 1.5 | -8.3 | 1.7 | 2.878", "9.4 | 4.19 | 21.1 | 1.5 | -9.0 | 1.9 | 2.895", "10.0 | 4.1 | 22.9 | 1.5 | -9.7 | 2.1 | 2.912"]}, "path_PBEsol_strain_percent_and_stress_GPa": "0.0 0.0; 1.0 1.24; 2.5 2.61; 5.0 4.04; 6.2 4.41; 7.5 4.54; 8.8 4.51; 10.0 4.3", "path_RPBE_strain_percent_and_stress_GPa": "0.0 -0.03; 1.0 0.92; 2.5 2.04; 5.0 3.16; 6.2 3.49; 7.5 3.6; 8.1 3.62; 10.0 3.49", "at_the_highest_stress_r2SCAN": {"space_group": "Fmmm (69)", "stresses_xx_yy_zz_yz_xz_xy_GPa_tension_positive": [0.0, -0.01, 4.3, 0.0, 0.0, 0.0], "bonds_in_the_cell_with_their_lengths_unstrained_and_here_ang": ["4 Cu–Cu: 2.62 to 2.86", "2 Cu–Cu: 2.51 to 2.72", "4 Cu–Cu: 2.56 to 2.77", "2 Cu–Se: 2.62 to 2.83", "4 Cu–Cu: 2.51 to 2.68", "6 Cu–Cu: 2.51 to 2.55", "4 Cu–Cu: 2.56 to 2.60", "6 more sets", "8 Cu–Cu: 2.62 to 2.58", "8 Cu–Cu: 2.56 to 2.52", "16 Cu–Cu: 2.51 to 2.47"], "structure": {"cell_ang": [[3.346, 0.0, 5.543], [3.346, -5.204, 0.0], [3.346, 5.204, 0.0]], "atoms_ang": ["Cu 1.711 1.327 1.431", "Cu 3.346 2.602 2.771", "Cu 4.982 3.877 4.112", "Cu 1.711 -1.327 1.431", "Cu 3.346 0.000 2.715", "Cu 5.057 1.327 4.112", "Cu 3.346 2.552 0.000", "Cu 3.346 -2.602 2.771", "Cu 5.057 -1.327 4.112", "Cu 3.346 0.000 0.000", "Cu 4.982 1.327 1.431", "Cu 4.982 -3.877 4.112", "Cu 3.346 -2.552 0.000", "Cu 4.982 -1.327 1.431", "Cu 6.693 0.000 2.828", "Se 0.000 0.000 0.000"]}}, "run_times": ["r²SCAN relaxation of the crystal, in VASP, 2 runs (1 atoms): 19 to 227 s each on 16 vCPUs (AMD EPYC).", "r²SCAN relaxations of the crystal with its guest, in VASP (16 atoms): 1,668 s on 32 vCPUs (AMD EPYC).", "r²SCAN relaxations along the path, in VASP, 5 runs (16 atoms): 1,288 to 1,917 s each on 32 vCPUs (AMD EPYC).", "r²SCAN relaxations along the path, in VASP, 3 runs (1 atoms): 494 to 1,448 s each on 16 vCPUs (AMD EPYC).", "r²SCAN phonons and stiffness of the unstrained crystal, in VASP (32 atoms): 7,975 s on 32 vCPUs (AMD EPYC).", "r²SCAN phonons and stiffness of the strained crystal, in VASP (32 atoms): 3,327 s on 32 vCPUs (AMD EPYC).", "PBEsol relaxation of the crystal, in VASP (16 atoms): 193 s on 32 vCPUs (AMD EPYC).", "PBEsol relaxations along the path, in VASP, 3 runs (16 atoms): 1,323 to 1,378 s each on 32 vCPUs (AMD EPYC).", "RPBE relaxation of the crystal, in VASP (16 atoms): 472 s on 32 vCPUs (AMD EPYC).", "RPBE relaxations along the path, in VASP, 4 runs (16 atoms): 1,298 to 1,629 s each on 32 vCPUs (AMD EPYC, Intel Xeon).", "PBEsol relaxation of the crystal, in VASP (1 atoms): 31 s on 16 vCPUs (AMD EPYC).", "PBEsol relaxations along the path, in VASP (1 atoms): 369 s on 16 vCPUs (AMD EPYC).", "RPBE relaxation of the crystal, in VASP (1 atoms): 19 s on 16 vCPUs (AMD EPYC).", "RPBE relaxations along the path, in VASP (1 atoms): 271 s on 16 vCPUs (AMD EPYC)."]}